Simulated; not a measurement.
{"formula": "Sr3CdRhO6", "space_group": "R-3c", "property": "Bader charges", "method": {"name": "r²SCAN, with Bader's analysis of the density", "program": "our DFT code", "known_error": "In our tests on over 100 crystals, our DFT code's and VASP's mean charges of an element differed by 0.01 e in the median, and by about 0.3 e at most, in perchlorates, where our DFT code's match a calculation with all the electrons."}, "notes": ["A Bader charge is not an oxidation state: in a salt it's usually smaller, and in an alloy it also counts how the atoms share the space.", "Our own script averages the atoms' charges, and gives any maximum of the density on a bond between two like atoms of a non-metal or metalloid to those atoms.", "The remaining notes are on the crystal's structure and ground state.", "r²SCAN can choose the wrong magnetic order, or give one to a crystal that really has none."], "caution": "The crystal's structure or ground state is in some doubt; see the notes after the results.", "values": {"mean_charges_e": {"Sr": 1.59, "Cd": 1.18, "Rh": 1.49, "O": -1.24}, "mean_basin_volumes_Å3": {"Sr": 16.1, "Cd": 15.8, "Rh": 10.5, "O": 13.4}}, "structure": {"cell": {"a": 9.629, "c": 11.569}, "sites": [["Sr", "18e", 0.3639, 0, 0.25], ["Cd", "6a", 0, 0, 0.25], ["Rh", "6b", 0, 0, 0], ["O", "36f", 0.0221, 0.178, 0.3953]], "relaxed_in": "r²SCAN", "starting_structure": "a guess, made by putting other elements into another crystal's structure, and relaxing or resizing it with learned potentials"}, "ground_state": {"method": "r²SCAN", "program": "our DFT code", "energy_above_hull_meV_per_atom": 0, "magnetic_order": "ferromagnetic"}, "notes_on_the_results": {"notes": ["The remaining notes are on the crystal's structure and ground state.", "A distortion to a lower symmetry strains the crystal by up to 0.7% and shifts atoms by up to 0.04 Å, which is averaged out in the structure that is given.", "Without a U, the gap in r²SCAN of a compound with moments on an open d shell can be several times too narrow.", "The ground state leaves out spin–orbit coupling, which is strong on Rh, and can change or remove the moments, and with them the order and any gap."]}, "run_times": {"this_property": ["Our DFT code, r²SCAN single point with Bader charges (44 atoms, 144 k-points, spin-polarised): 3.8 min on 16 vCPUs (Intel Xeon)."]}}